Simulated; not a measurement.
{"reaction": "MoO2(acac)2 + HCl → MoO2(acac)Cl + Hacac", "what": "Protolysis in the gas: the Cl of HCl takes the place of acac on Mo, and that leaves with its H.", "abbreviations": {"Hacac": "acetylacetone (enol), C5H8O2", "acac": "acetylacetonate, C5H7O2"}, "about": "One reaction of two uncharged molecules in the gas. The first is a precursor for atomic layer or chemical vapour deposition, a fragment of one or the product of its earlier exchanges, and the other a co-reactant, etchant, by-product or radical that it may meet. Such reactions run where doses overlap, and are only analogues of those on a surface. The reaction was listed by rule, so the same pair may react faster in another way, and its molecules may never have been made. Each is taken as a monomer, though some, such as BH3 and many of Al's, dimerise. Formulas show which atoms are joined, and no multiple bonds.", "method": {"program": "PySCF 2.15.1, in Gaussian basis sets with density fitting. Elements beyond Kr have scalar-relativistic core potentials, and lighter ones no relativity.", "search": "The learned potential OrbMol-v2 searched each molecule's shapes, conformers and spins. It sought the path from random guesses with the bonds half made, and by drawing the free molecules together, and followed each saddle down on both sides. Isomers of one complex are taken to interconvert freely.", "structures": "The lowest few forms of each molecule and the lowest path's saddles were relaxed in ωB97X-D3(BJ), in def2-TZVP with def2-SVP on C and H. So were that path's intermediates, and the reactants' complex and the deepest one where the potential binds them by over 34 kJ/mol, in one whole spin. That functional also gave the harmonic vibrations (by finite differences), the dipoles, the Mayer bond orders and the Hirshfeld charges, whose free atoms are spherical, spin-restricted Hartree–Fock ones.", "energies": "Single points on those structures in def2-TZVPD, with no counterpoise correction. ωB97M-V is the main method, and each molecule has the spin that is lowest in it. Open shells are unrestricted, and so is a singlet saddle, pair's complex or molecule with a partly filled d shell, where ωB97X-D3(BJ) finds that lower. Those states were tested for stability only in that functional, from which the others start. The d⁰ molecules of Cr, Ru and Os were tested too, unless a doubt says otherwise, but are taken as open shells only where all four functionals prefer that by 8 kJ/mol or more, since exact exchange favours it. Other singlet molecules are restricted and untested. r²SCAN has no exact exchange, and usually puts barriers too low. Spin–orbit coupling is left out, but for the levels of free O, OH and halogen atoms, which are from separate first-order PBE0 runs in our DFT code.", "thermal_terms": "Ideal gases at 1 bar, of rigid rotors with unscaled harmonic vibrations, each in one conformer. The entropy of modes under about 100 cm⁻¹ is damped by Grimme's formula. All the methods share these terms.", "rates": "Transition-state theory from the free reactants over each saddle, with Eckart's tunnelling. That is in series with their meeting, as hard spheres 5 Å across, and with the products' parting, by detailed balance with such a meeting (or for a single product, with its falling apart at kT/h). They're forward rates, in the limit of high pressure, with any complex in a steady state. An error of 10 kJ/mol changes one eightfold at 300 °C. The shared entropies' error can be tenfold too, and isn't in the spread."}, "known_errors": ["Against measurements on small molecules, ωB97M-V missed three of our five marks. Its reaction enthalpies are off by 7 kJ/mol on average (8%) in 27 cases with no transition metal, which passed, and by 20 (24%) in 14 with one, which missed. Its 16 rates of abstraction are off threefold on average, which passed. Its 12 other rates are off twentyfold, and their changes between like cases by 106%, which missed. The worst are its only two of transition metals: Ti(NMe2)4 with NH3 is ten million times too slow, for no known reason, and Fe(CO)4 with H2, which changes spin, 20,000 times too fast. Its 20 activation energies are off by 7 kJ/mol (42%), which missed. In that order CCSD(T), which lacks that Ti case, is off by 6%, 16%, elevenfold, eightfold and 21%. Four more cases have no calculated rate. Nearly all the rates are of silanes and germanes, and none is of Mo, W, Ru, Rh or Ir, nor of an exchange between centres, a silylation, an addition to an oxo or a transfer of O.", "In 47 random cases with a rate, most of them small, a separate search from other random starts gave one over ten times higher in 1 (2%), by 300,000 times, and over ten times lower in 2.", "DFT refines only the potential's lowest saddle for a stage, unless that fails. "], "molecules": {"MoO2(acac)2": {"spin": "singlet", "reacting_bonds": ["Mo–O 2.00 Å, order 0.58; summed over that group's 2 donor atoms, 0.95"], "charges_e": ["Mo +0.93"], "dipole_D": 7.13, "symmetry_number": 2}, "HCl": {"spin": "singlet", "reacting_bonds": ["H–Cl 1.28 Å, order 0.99"], "dipole_D": 1.26, "symmetry_number": 1}, "MoO2(acac)Cl": {"spin": "singlet", "reacting_bonds": ["Mo–Cl 2.30 Å, order 0.99"], "charges_e": ["Mo +0.92"], "dipole_D": 7.76, "symmetry_number": 1}, "Hacac": {"spin": "singlet", "reacting_bonds": ["H–O 1.01 Å, order 0.86"], "dipole_D": 3.23, "symmetry_number": 1}}, "reaction_enthalpy_at_298_K_kJ_mol": {"ωB97M-V": 16.1, "PW6B95-D3(BJ)": 10.3, "PBE0-D3(BJ)": 1.7, "r²SCAN-D4": 11.5, "range": "14.4 kJ/mol, 145% of their mean size", "signs": "too near zero to tell"}, "of_which_zero_point_kJ_mol": 11.2, "reaction_entropy_at_298_K_J_mol_K": 54.7, "ωB97M-V_reaction_free_energy_at_1_bar_kJ_mol": {"100 °C": -4.6, "200 °C": -10.3, "300 °C": -15.9, "400 °C": -21.3}, "paths": [{"whole_spin": "singlet", "tries": 200, "path": "The lowest that one search found. A lower one may exist.", "another_search": "Those tries were in two searches, and the other's path is 2.4 powers of ten slower at 300 °C in ωB97M-V.", "stages": [{"imaginary_mode_cm-1": "42i", "enthalpy_over_the_free_reactants_at_298_K_kJ_mol": {"ωB97M-V": 36.5, "PW6B95-D3(BJ)": 31.9, "PBE0-D3(BJ)": 28.2, "r²SCAN-D4": 34.6, "range": "8.3 kJ/mol, 25% of their mean size", "signs": "agree"}, "of_which_zero_point_kJ_mol": 3.5, "entropy_at_298_K_J_mol_K": -137.0, "parting": ["Mo–O 1.92 Å, order 0.74; summed over that group's 2 donor atoms, 0.77", "H–Cl 1.31 Å, order 0.91"], "forming": ["Mo–Cl 3.88 Å, order 0.06", "H–O 1.71 Å, order 0.06"], "charge_on_the_first_reactants_atoms_e": 0.06, "structure_Å": "Mo 0.00 0.00 0.00; C 1.70 -2.82 -4.49; H 1.26 -3.77 -4.84; H 2.74 -3.03 -4.21; H 1.66 -2.08 -5.30; C 0.92 -2.32 -3.28; O 0.30 -1.26 -3.35; C 0.97 -3.15 -2.09; H 1.53 -4.09 -2.15; C 0.39 -2.85 -0.90; C 0.50 -3.72 0.32; H 0.96 -3.15 1.14; H -0.51 -4.01 0.65; H 1.10 -4.62 0.13; O -0.34 -1.75 -0.72; C 2.02 3.89 0.10; H 1.28 4.43 -0.51; H 1.74 4.05 1.16; H 3.02 4.29 -0.09; C 1.91 2.43 -0.22; O 0.80 1.88 0.09; C 2.96 1.75 -0.86; H 3.86 2.30 -1.13; C 2.83 0.41 -1.24; C 3.87 -0.27 -2.08; H 3.48 -0.33 -3.11; H 4.02 -1.30 -1.72; H 4.82 0.28 -2.09; O 1.81 -0.31 -0.95; O -1.51 0.65 -0.30; O 0.14 -0.31 1.64; Cl 0.47 1.73 -3.44; H 0.34 0.43 -3.57"}], "lowest_complexes_found": [{"what": "the products' complex", "enthalpy_over_the_free_reactants_at_298_K_kJ_mol": {"ωB97M-V": -46.0, "PW6B95-D3(BJ)": -47.0, "PBE0-D3(BJ)": -52.2, "r²SCAN-D4": -47.7, "range": "6.2 kJ/mol, 13% of their mean size", "signs": "agree"}, "entropy_at_298_K_J_mol_K": -132.5, "parting": ["Mo–O 2.42 Å, order 0.16", "H–Cl 4.22 Å, order 0.00"], "forming": ["Mo–Cl 2.32 Å, order 0.97", "H–O 1.00 Å, order 0.89"], "charge_on_the_first_reactants_atoms_e": 0.11}, {"what": "the reactants' complex", "enthalpy_over_the_free_reactants_at_298_K_kJ_mol": {"ωB97M-V": -29.7, "PW6B95-D3(BJ)": -29.9, "PBE0-D3(BJ)": -34.3, "r²SCAN-D4": -34.4, "range": "4.7 kJ/mol, 15% of their mean size", "signs": "agree"}, "entropy_at_298_K_J_mol_K": -129.8, "parting": ["Mo–O 1.98 Å, order 0.66; summed over that group's 2 donor atoms, 1.05", "H–Cl 1.30 Å, order 0.92"], "forming": ["Mo–Cl 4.19 Å, order 0.03", "H–O 2.84 Å, order 0.00"], "charge_on_the_first_reactants_atoms_e": 0.06}]}], "rates": {"°C": [100, 200, 300, 400], "log10_rate_constant_cm3_per_molecule_and_s": {"ωB97M-V": [-18.8, -17.6, -16.8, -16.2], "PW6B95-D3(BJ)": [-18.1, -17.1, -16.4, -15.8], "PBE0-D3(BJ)": [-17.6, -16.7, -16.0, -15.6], "r²SCAN-D4": [-18.5, -17.4, -16.6, -16.1], "range": [1.2, 0.9, 0.8, 0.6]}, "ωB97M-V_log10_chance_per_collision": [-9.3, -8.2, -7.5, -6.9], "ωB97M-V_limited_at_300_°C_by": "a saddle", "ωB97M-V_tunnelling_factor_at_the_highest_saddle": [1.0, 1.0, 1.0, 1.0]}, "run_times": ["search over shapes, conformers and spins, with the learned potential OrbMol-v2 (31 atoms): 189 s on 16 vCPUs (AMD EPYC).", "ωB97X-D3(BJ) relaxations and vibrations, and single points in four functionals, in PySCF (31 atoms): 3,719 s on 32 vCPUs (AMD EPYC).", "search over shapes, conformers and spins, with the learned potential OrbMol-v2, 3 runs (2 to 18 atoms): 10 to 75 s each on 4 vCPUs (AMD EPYC).", "ωB97X-D3(BJ) relaxations and vibrations, and single points in four functionals, in PySCF (2 atoms): 8 s on 4 vCPUs (AMD EPYC).", "ωB97X-D3(BJ) relaxations and vibrations, and single points in four functionals, in PySCF (18 atoms): 1,301 s on 16 vCPUs (AMD EPYC).", "ωB97X-D3(BJ) relaxations and vibrations, and single points in four functionals, in PySCF (15 atoms): 399 s on 8 vCPUs (AMD EPYC).", "search for a reaction's path, with the learned potential OrbMol-v2, 2 runs (33 atoms): 2,084 to 3,092 s each on 16 vCPUs (AMD EPYC).", "ωB97X-D3(BJ) saddle search and vibrations, and single points in four functionals, in PySCF, 2 runs (33 atoms): 5,771 to 6,266 s each on 32 vCPUs (AMD EPYC).", "ωB97X-D3(BJ) relaxation of a complex, its vibrations, and single points in four functionals, in PySCF, 4 runs (33 atoms): 6,504 to 7,608 s each on 32 vCPUs (AMD EPYC)."]}